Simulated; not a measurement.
{"formula": "BiCmO2Cl2", "space_group": "P4mm", "property": "magnetic ordering temperature, exchange couplings and magnons", "method": {"name": "r²SCAN fit to collinear orders' energies, with a classical Monte Carlo", "program": "The DFT code and UppASD 6.0.2", "known_error": "Our tests had too few crystals with such spins to give its error."}, "notes": ["The couplings are from the energies of collinear orders, with the relaxed crystal held. 14 runs were made, in cells of up to 24 atoms. The k-meshes have 24 to 75 points.", "The Curie–Weiss temperature is much rougher than an ordering temperature, and can have the wrong sign where couplings compete.", "With the same couplings, quantum spins S would have mean-field and Curie–Weiss temperatures (S + 1)/S times as large as these classical ones.", "The remaining notes are on the crystal's structure and ground state.", "Nearly all the compounds of Cm from which the hull is built are copies of like elements' compounds, so a missing competing phase is likelier than usual.", "With spin–orbit coupling a gap in r²SCAN is usually too narrow, so it needn't be nearer the real one than the gap without.", "r²SCAN can choose the wrong magnetic order, or give one to a crystal that really has none."], "caution": "Some of these results are doubtful; see the notes after them.", "values": {"neel_temperature_K": null}, "structure": {"cell": {"a": 3.941, "c": 7.105}, "sites": [["Bi", "1a", 0, 0, 0], ["Cm", "1b", 0.5, 0.5, 0.3472], ["O", "2c", 0.5, 0, 0.1647], ["Cl", "1a", 0, 0, 0.5091], ["Cl", "1b", 0.5, 0.5, 0.7829]], "relaxed_in": "r²SCAN", "starting_structure": "a guess, made by putting other elements into another crystal's structure, with its cell estimated from like compounds, by learned potentials and a fit to DFT's volumes"}, "ground_state": {"method": "r²SCAN", "program": "dft", "energy_above_hull_meV_per_atom": 0, "magnetic_order": "antiferromagnetic"}, "notes_on_the_results": {"notes": ["Because of the f moments of Cm, none of the figures below is given as a value.", "They are fitted to E = −Σ J e·e over pairs of unit vectors, so a positive J favours parallel spins. There are 4 couplings, out to 7.9 Å, which take in those of longer bonds. Of the couplings, 3 are too small to tell from none, and taken as none. The fit misses the energies by 0.05 meV per spin, where those energies span 8.9 meV per spin. The spins are Cm 7.0 μB, by the orders' net moments. Spin–orbit coupling is left out, and the functional describes the f moments of Cm badly, so what follows may be far from the truth.", "The chief couplings in meV, each with the first atom's number of such neighbours and how their spins lie: Cm–Cm −2.21 (4 at 3.94 Å, opposed).", "All of one atom's couplings add up to: Cm +8.82 meV. In such a sum each counts as positive where it favours this order. In the model, parallel spins lie 8.8 meV per spin above this order, with the structure held.", "In the model this order is stable against every small turn, so no spiral, canting or other order lies lower.", "In a classical Monte Carlo (UppASD) it orders at 14 K, against 34 K in mean field. In one direction its order has next to no stiffness, since its layers or chains are hardly coupled or since couplings cancel, and a lone layer or chain of such spins never quite orders. So the Monte Carlo's figure is only an estimate: the temperature at which the order spreads across the finite sample that was simulated, or across one of its layers. Whether and where the real crystal orders would depend on its anisotropy and on quantum fluctuations, which are left out. The Curie–Weiss temperature is −34 K for these classical spins.", "Magnons, by UppASD's linear spin-wave theory without anisotropy: their band is 2.5 meV wide, and long waves travel at 1.1 km/s in the fastest direction. The long waves' speed in the slowest direction couldn't be settled.", "The remaining notes are on the crystal's structure and ground state.", "Without spin–orbit coupling, a wide gap in r²SCAN of an oxide of Bi is typically within about 10% of the measured edge of absorption."]}, "run_times": {"this_property": ["r²SCAN single point, 14 runs (spin-polarised): from 32 s (12 atoms, 50 k-points) to 2.5 min (24 atoms, 24 k-points) on 4 vCPUs (Intel Xeon), summing to 16 min.", "UppASD, classical Heisenberg Monte Carlo temperature scan with the model's ground state and spin waves (2 spins and 4 couplings per cell, supercells of some thousands of spins): 53 s on 16 vCPUs (AMD EPYC).", "Together these used 78 vCPU-minutes."]}}